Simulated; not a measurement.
{"formula": "RaSiH6", "space_group": "R-3m", "property": "orbital make-up of the electronic states", "method": {"name": "r²SCAN, with Löwdin's projections of the states", "program": "our DFT code", "known_error": "In our tests on 61 crystals, our DFT code and VASP agreed within 0.05 eV on a centre and 1 point on a share nine times in ten, but another choice of orbitals often changes a share by 10 to 60% of itself, and typically moves a centre by 0.1 eV, or by 0.3 for an early metal's d and 0.7 for a metal's p."}, "notes": ["Our DFT code projects the states on free atoms' orbitals, made orthogonal by Löwdin's method, and our own script averages over energy, so counts and shares are approximate.", "A shell's centre is the mean energy of the middle 80% of its filled states, over all its element's atoms, and its marks are the means around their 10% and 90% points. Its count includes its share of the bonds, so a formally empty shell has one too.", "Energies are from the valence-band top, and states are counted down to −12 eV, or −17 for Si 3p. A shell may have gaps between its marks, so its centre is a mean and needn't be a level. Weight in a distant band can pull a mark far out, and the centre too.", "The shares of the highest filled and the lowest empty state are means over any states that are degenerate with them. Those within 0.3 eV can differ, since a flatter band nearby can outweigh that state.", "The empty d shell of Ra is projected on for the shares, and not for the counts.", "The d shell of Ra is wide enough to take in part of the neighbours' states, so its weight in the filled states can be too high.", "The values leave out spin–orbit coupling.", "The remaining notes are on the crystal's structure and ground state.", "Nearly all the compounds of Ra from which the hull is built are copies of like elements' compounds, so a missing competing phase is likelier than usual.", "The gap in r²SCAN is typically 20 to 30% too narrow, by our tests."], "caution": "Some of these results are doubtful; see the notes after them.", "values": {"filled_shells": {"Si 3p": {"electrons_per_atom": 2.7, "centre_eV": -3.8, "lower_mark_eV": -5.1, "upper_mark_eV": -3.3}, "H 1s": {"electrons_per_atom": 1.3, "centre_eV": -2.75, "lower_mark_eV": -8.4, "upper_mark_eV": -0.5}}, "shares_within_0.3_eV_of_the_valence_band_top_percent": {"H 1s": 90, "Ra 6d": 5, "Si 3p": 1, "the rest": 5}, "shares_within_0.3_eV_of_the_conduction_band_bottom_percent": {"Ra 6d": 18, "H 1s": 4, "Si 3p": 1, "the rest": 76}, "shares_of_the_highest_filled_state_percent": {"H 1s": 95, "the rest": 5}, "shares_of_the_lowest_empty_state_percent": {"Ra 6d": 18, "H 1s": 3, "the rest": 79}}, "structure": {"cell": {"a": 7.004, "c": 6.771}, "sites": [["Ra", "3a", 0, 0, 0], ["Si", "3b", 0, 0, 0.5], ["H", "18h", 0.1055, 0.8945, 0.6405]], "relaxed_in": "r²SCAN", "starting_structure": "a guess, made by putting other elements into another crystal's structure, with its cell estimated from like compounds, by learned potentials and a fit to DFT's volumes"}, "ground_state": {"method": "r²SCAN", "program": "our DFT code", "energy_above_hull_meV_per_atom": 0, "magnetic_order": "none"}, "notes_on_the_results": {"notes": ["The rest of the states lies in shells that aren't named, such as most elements' outer s, or in no orbital, as between the atoms. At the conduction-band bottom it is so large that the named shells are a poor description. Most metals' empty p shells aren't projected on, so their neighbours' counts and shares take in part of that weight."]}, "run_times": {"this_property": ["Our DFT code, r²SCAN single point with density of states, 2 runs (8 atoms, 6×6×6 k-mesh, 12×12×12 k-mesh for the density of states): 12 to 21 s each on 4 vCPUs (Intel Xeon).", "Of these, the runs added for the analysis of the shells (methods run: r²SCAN) used 48 vCPU-seconds.", "Of these, the runs added for the analysis of the band edges (methods run: r²SCAN) used 84 vCPU-seconds.", "A calculation may also rest on runs that weren't added for it."]}}